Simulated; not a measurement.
{"property": "ideal tensile strength", "host": "GaS", "host_structure": "β-GaS-type", "load": "tension along [1 0 -1 0]", "series": ["Ideal strengths of β-GaS-type GaS", "The ideal strength of β-GaS-type crystals in tension along [1 0 -1 0]"], "definition": "The crystal is stretched along [1 0 -1 0], which is z, with its atoms and the other five stresses relaxed. The x axis is along [-1 2 -1 0]. The ideal strength is the first peak of the true stress against the engineering strain, along a path that keeps the cell's periodicity and the symmetry that the load leaves. It is an upper bound for a crystal with no defects, and real ones usually fail far below it.", "method": "r²SCAN+rVV10, rev-vdW-DF2 and optB88-vdW each relaxed the crystal and followed its own path, in VASP 6.6.1 (a patched build), in a cell of 8 atoms with 768 k-points and Gaussian smearing of 0.1 eV. All values are from plane waves to 600 eV and the PAW datasets Ga_h and S_h. Stresses were corrected for the basis's Pulay stress. An optimiser of ours relaxed whatever the load's symmetry leaves free, until what was left should change the stress by about 1% or 0.02 GPa, though a point, even the peak, can be some 6% high where the crystal is about to give way. The highest point was then nudged, within that symmetry, and relaxed again more tightly. A fall of under 2% or 0.03 GPa isn't counted as a peak. The peak is the highest calculated point, so its strain can be off by half a step, and its stress can be about 2% low. HSE06 is a single point at r²SCAN+rVV10's peak, on 25 k-points. Its stress is the slope of its energy along that path, with r²SCAN+rVV10's change to the finer mesh added, so it only estimates its own peak. It has no dispersion. The runs had no spin, and at the highest stress a start from parallel moments found no lower state. r²SCAN+rVV10's path was tested near its highest stress, and further back if it was unstable there. The test took the phonons by finite displacements (Phonopy), at the 4 wavevectors of a supercell of 32 atoms with 24 k-points, and long waves in every direction from the elastic constants under that stress. It misses instabilities at other wavevectors, and any that has healed by that strain. Wavevectors are in the conventional cell's reciprocal vectors. Gaps are those on the k-mesh. There is no spin–orbit coupling, zero-point motion or temperature.", "known_errors": "On the cases calculated so far, the main method missed its check against published measurements, most of them taken from abstracts or at second hand: the limit in tension should be at least the strength of the best whiskers, nanowires and sheets, and was 2.4 times that at the median of 31 axes. But it was over 10% below in 5, mostly fcc metals along [1 1 0], whose measurements are themselves doubtful. Over all, the order was right in 84% of the pairs whose measurements differ by over 30%. In a sample of cases, a finer k-mesh with less smearing moved most peaks by under 1%, but several metals' by up to 7%. Where a curve pauses, the mesh can also decide whether that pause counts as the first peak, and so change the value severalfold. Single points in a second code, our DFT code, on the same structures gave most peak stresses within 2%, and all over 1 GPa within 6%. Where PBEsol's peak was estimated in the same way as HSE06's, as a test, it missed that functional's own by 1% at the median, but by over 10% in a few cases. ", "peak_stress_GPa": {"r2SCAN+rVV10": 13.0, "rev-vdW-DF2": 11.0, "optB88-vdW": 10.7, "HSE06": 12.7}, "agreement": "The methods span 2.3 GPa, or 19% of their mean size.", "strain_at_the_peak_percent": {"r2SCAN+rVV10": 20.0, "rev-vdW-DF2": 20.0, "optB88-vdW": 20.0}, "how_the_path_ends": {"r2SCAN+rVV10, rev-vdW-DF2 and optB88-vdW": "The stress passes through a smooth peak."}, "earlier_instability": "In r²SCAN+rVV10 no tested phonon or long wave is clearly unstable at a strain of 17.5%, where the stress is 97% of its highest.", "peak_stress_over_modulus_under_this_load_r2SCAN+rVV10": 0.118, "unstrained_crystal": {"space_group": "P6_3/mmc (194)", "conventional_cell_to_which_the_indices_refer": {"r2SCAN+rVV10": {"a_ang": 3.581, "c_ang": 15.567, "gamma": 120.0}, "rev-vdW-DF2": {"a_ang": 3.611, "c_ang": 15.587, "gamma": 120.0}, "optB88-vdW": {"a_ang": 3.631, "c_ang": 15.621, "gamma": 120.0}}, "modulus_under_this_load_from_the_elastic_constants_r2SCAN+rVV10_GPa": 110, "the_same_from_a_parabola_through_the_path's_first_three_points_r2SCAN+rVV10_GPa": 117, "structure_r2SCAN+rVV10": {"cell_ang": [[-1.79, 0.0, 3.101], [3.581, 0.0, 0.0], [0.0, 15.567, 0.0]], "atoms_ang": ["Ga 1.790 2.674 1.034", "Ga 0.000 10.457 2.067", "Ga 0.000 12.894 2.067", "Ga 1.790 5.110 1.034", "S 1.790 9.385 1.034", "S 0.000 1.601 2.067", "S 0.000 6.183 2.067", "S 1.790 13.966 1.034"]}}, "path_r2SCAN+rVV10": {"columns": ["strain_percent", "stress_GPa", "energy_meV_per_atom", "volume_change_percent", "strain_along_x_percent", "strain_along_y_percent", "the_Ga–S_bond_that_stretches_most_ang", "space_between_layers_ang", "gap_eV"], "rows": ["0.0 | 0.0 | 0.0 | 0.0 | 0.0 | 0.0 | 2.329 | 3.202 | 1.87", "1.0 | 1.14 | 0.8 | 0.6 | -0.2 | -0.2 | 2.338 | 3.201 | 1.8", "2.5 | 2.73 | 4.7 | 1.4 | -0.5 | -0.5 | 2.352 | 3.192 | 1.7", "5.0 | 5.19 | 17.9 | 2.5 | -1.0 | -1.4 | 2.378 | 3.16 | 1.53", "7.5 | 7.43 | 38.7 | 3.9 | -1.3 | -2.0 | 2.407 | 3.152 | 1.36", "10.0 | 9.32 | 65.9 | 5.5 | -1.6 | -2.6 | 2.442 | 3.148 | 1.08", "12.5 | 10.8 | 98.2 | 6.2 | -1.8 | -3.9 | 2.479 | 3.091 | 0.8", "15.0 | 12.0 | 134.5 | 7.6 | -1.9 | -4.6 | 2.524 | 3.079 | 0.58", "17.5 | 12.7 | 173.2 | 8.6 | -2.0 | -5.7 | 2.578 | 3.04 | 0.41", "20.0 | 13.0 | 213.1 | 10.0 | -2.1 | -6.4 | 2.646 | 3.019 | 0.33", "22.5 | 12.7 | 252.8 | 10.8 | -2.1 | -7.5 | 2.723 | 2.957 | 0.27"]}, "tests_of_stability_r2SCAN+rVV10": {"columns": ["strain_percent", "lowest_phonon", "stiffness_of_the_softest_long_wave_GPa"], "rows": ["17.5 | 0.58 THz at Γ | 6.0"]}, "path_rev-vdW-DF2_strain_percent_and_stress_GPa": "0.0 -0.01; 1.0 1.0; 2.5 2.4; 5.0 4.53; 7.5 6.41; 10.0 8.02; 12.5 9.28; 15.0 10.2; 17.5 10.8; 20.0 11.0; 22.5 10.9; 25.0 10.4", "path_optB88-vdW_strain_percent_and_stress_GPa": "0.0 0.0; 1.0 0.97; 2.5 2.33; 5.0 4.44; 7.5 6.28; 10.0 7.83; 12.5 9.02; 15.0 9.95; 17.5 10.5; 20.0 10.7; 22.5 10.5; 25.0 9.88", "at_the_highest_stress_r2SCAN+rVV10": {"space_group": "Cmcm (63)", "stresses_xx_yy_zz_yz_xz_xy_GPa_tension_positive": [0.03, 0.01, 13.0, 0.0, 0.0, 0.0], "bonds_in_the_cell_with_their_lengths_unstrained_and_here_ang": ["4 Ga–S: 2.33 to 2.65", "2 Ga–Ga: 2.44 to 2.44", "8 Ga–S: 2.33 to 2.33"], "structure": {"cell_ang": [[-1.752, 0.0, 3.721], [3.504, 0.0, 0.0], [0.0, 14.577, 0.0]], "atoms_ang": ["Ga 1.752 2.423 1.420", "Ga 0.000 9.711 2.302", "Ga 0.000 12.154 2.302", "Ga 1.752 4.866 1.420", "S 1.752 8.798 1.064", "S 0.000 1.510 2.658", "S 0.000 5.779 2.658", "S 1.752 13.067 1.064"]}}, "gaps_there_on_HSE06's_mesh_eV": {"HSE06": 0.78, "r2SCAN+rVV10": 0.36}, "run_times": ["r²SCAN+rVV10 relaxation of the crystal, in VASP (8 atoms): 2,507 s on 16 vCPUs (AMD EPYC).", "r²SCAN+rVV10 relaxations along the path, in VASP, 8 runs (8 atoms): 1,248 to 2,634 s each on 16 vCPUs (AMD EPYC, Intel Xeon).", "r²SCAN+rVV10 single point at the peak, and a trial of moments, in VASP (8 atoms): 1,524 s on 16 vCPUs (AMD EPYC).", "HSE06 single point at the peak, in VASP (8 atoms): 472 s on 32 vCPUs (AMD EPYC).", "r²SCAN+rVV10 single point at the peak, in VASP (8 atoms): 83 s on 16 vCPUs (Intel Xeon).", "r²SCAN+rVV10 phonons and stiffness of the unstrained crystal, in VASP (32 atoms): 8,482 s on 32 vCPUs (Intel Xeon).", "r²SCAN+rVV10 phonons and stiffness of the strained crystal, in VASP (32 atoms): 8,562 s on 32 vCPUs (AMD EPYC).", "rev-vdW-DF2 relaxation of the crystal, in VASP (8 atoms): 272 s on 16 vCPUs (Intel Xeon).", "rev-vdW-DF2 relaxations along the path, in VASP, 3 runs (8 atoms): 788 to 1,334 s each on 16 vCPUs (AMD EPYC).", "optB88-vdW relaxation of the crystal, in VASP (8 atoms): 288 s on 16 vCPUs (AMD EPYC).", "optB88-vdW relaxations along the path, in VASP, 3 runs (8 atoms): 920 to 1,385 s each on 16 vCPUs (AMD EPYC)."]}